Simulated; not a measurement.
{"reaction": "CoCp2 + SiF(OSiH3)3 → CoCpF + Si(OSiH3)3(cyclo[CHCHCHCHCH])", "site": "SiF(OSiH3)3 stands for a fluoride. The surface is silica.", "what": "Exchange. It breaks Co–C and Si–F, and makes Co–F and Si–C.", "abbreviations": {"Cp": "cyclopentadienyl, C5H5"}, "about": "In area-selective deposition, unwanted growth often starts at a few sites or flaws of the surface that should stay bare. This is one first reaction at such a site, of a precursor, a fragment of one, an inhibitor, a co-reactant or a by-product. The second reactant is a small molecule that stands for one site of a surface, and its other groups only cap the bonds that would go on into the solid. It's free in the gas, so it lacks the solid's stiffness, crowding and neighbouring sites, and a cap that bends round and binds can set a value or a trend. Each molecule is taken as a monomer, though some dimerise, as many of Al's do. The entropies and rates are those of two free molecules, so they don't give a chance of sticking to a surface. The reaction was listed by rule, so the same pair may react faster in another way, and its molecules may never have been made. A complex may be held by a cap, and needn't be the lowest. Formulas show which atoms were joined at the start, and no multiple bonds.", "method": {"program": "PySCF 2.15.1, in Gaussian basis sets with density fitting. Elements beyond Kr have scalar-relativistic core potentials, and lighter ones no relativity.", "search": "The learned potential OrbMol-v2 searched each molecule's shapes, conformers and spins. It sought the path from random guesses with the bonds half made, and by drawing the free molecules together, and followed each saddle down on both sides. Isomers of one complex are taken to interconvert freely.", "structures": "The lowest few forms of each molecule and the lowest path's saddles were relaxed in ωB97X-D3(BJ), in def2-TZVP with def2-SVP on C and H. So were that path's intermediates, and the reactants' complex and the deepest one where the potential binds them by over 34 kJ/mol, in one whole spin. That functional also gave the harmonic vibrations (by finite differences), the dipoles, the Mayer bond orders and the Hirshfeld charges, whose free atoms are spherical, spin-restricted Hartree–Fock ones.", "energies": "Single points on those structures in def2-TZVPD, with no counterpoise correction. ωB97M-V is the main method, and each molecule has the spin that is lowest in it. Open shells are unrestricted, and so is a singlet saddle, pair's complex or molecule with a partly filled d shell, where ωB97X-D3(BJ) finds that lower. Those states were tested for stability only in that functional, from which the others start. The d⁰ molecules of Cr, Ru and Os were tested too, unless a doubt says otherwise, but are taken as open shells only where all four functionals prefer that by 8 kJ/mol or more, since exact exchange favours it. Other singlet molecules are restricted and untested. r²SCAN has no exact exchange, and usually puts barriers too low. Spin–orbit coupling is left out, but for the levels of free O, OH and halogen atoms, which are from separate first-order PBE0 runs in our DFT code.", "thermal_terms": "Ideal gases at 1 bar, of rigid rotors with unscaled harmonic vibrations, each in one conformer. The entropy of modes under about 100 cm⁻¹ is damped by Grimme's formula. All the methods share these terms.", "rates": "Transition-state theory from the free reactants over each saddle, with Eckart's tunnelling. That is in series with their meeting, as hard spheres 5 Å across, and with the products' parting, by detailed balance with such a meeting (or for a single product, with its falling apart at kT/h). They're forward rates, in the limit of high pressure, with any complex in a steady state. An error of 10 kJ/mol changes one eightfold at 300 °C. The shared entropies' error can be tenfold too, and isn't in the spread."}, "known_errors": ["Against measurements on small molecules, ωB97M-V missed three of our five marks. Its reaction enthalpies are off by 7 kJ/mol on average (8%) in 27 cases with no transition metal, which passed, and by 20 (24%) in 14 with one, which missed. Its 16 rates of abstraction are off threefold on average, which passed. Its 12 other rates are off twentyfold, and their changes between like cases by 106%, which missed. The worst are its only two of transition metals: Ti(NMe2)4 with NH3 is ten million times too slow, for no known reason, and Fe(CO)4 with H2, which changes spin, 20,000 times too fast. Its 20 activation energies are off by 7 kJ/mol (42%), which missed. In that order CCSD(T), which lacks that Ti case, is off by 6%, 16%, elevenfold, eightfold and 21%. Four more cases have no calculated rate. Nearly all the rates are of silanes and germanes, and none is of Mo, W, Ru, Rh or Ir, nor of an exchange between centres, a silylation, an addition to an oxo or a transfer of O.", "In 47 random cases with a rate, most of them small, a separate search from other random starts gave one over ten times higher in 1 (2%), by 300,000 times, and over ten times lower in 2.", "DFT refines only the potential's lowest saddle for a stage, unless that fails. ", "No site's model was checked against a measurement on a surface. So a small difference between two sites may be chance."], "molecules": {"CoCp2": {"spin": "doublet", "other_spins_over_it_kJ_mol": {"quartet": {"ωB97M-V": 6.2, "PW6B95-D3(BJ)": 14.9, "PBE0-D3(BJ)": 9.6, "r²SCAN-D4": 52.0}}, "reacting_bonds": ["Co–C 2.08 Å, order 0.49; summed over that group's 5 donor atoms, 2.18"], "charges_e": ["Co +0.12"], "dipole_D": 0.0, "symmetry_number": 10}, "SiF(OSiH3)3": {"spin": "singlet", "reacting_bonds": ["Si–F 1.58 Å, order 1.22"], "charges_e": ["Si +0.63"], "dipole_D": 2.32, "symmetry_number": 3}, "CoCpF": {"spin": "quartet", "reacting_bonds": ["Co–F 1.79 Å, order 0.82"], "charges_e": ["Co +0.40"], "dipole_D": 3.52, "symmetry_number": 1}, "Si(OSiH3)3(cyclo[CHCHCHCHCH])": {"spin": "singlet", "reacting_bonds": ["Si–C 1.87 Å, order 0.98"], "charges_e": ["Si +0.56"], "dipole_D": 0.71, "symmetry_number": 1}}, "reaction_enthalpy_at_298_K_kJ_mol": {"ωB97M-V": 170.8, "PW6B95-D3(BJ)": 186.4, "PBE0-D3(BJ)": 168.0, "r²SCAN-D4": 223.7, "range": "55.7 kJ/mol, 30% of their mean size", "signs": "agree"}, "of_which_zero_point_kJ_mol": -2.0, "reaction_entropy_at_298_K_J_mol_K": 36.9, "ωB97M-V_reaction_free_energy_at_1_bar_kJ_mol": {"100 °C": 157.2, "200 °C": 153.6, "300 °C": 150.1, "400 °C": 146.6}, "paths": [{"whole_spin": "doublet", "tries": 248, "path": "The lowest found. A lower one may exist.", "stages": [{"saddle_between": "the reactants' complex and the products' complex, by descents on the potential, whose saddle is like this one", "imaginary_mode_cm-1": "186i", "enthalpy_over_the_free_reactants_at_298_K_kJ_mol": {"ωB97M-V": 156.4, "PW6B95-D3(BJ)": 157.4, "PBE0-D3(BJ)": 155.9, "r²SCAN-D4": 155.4, "range": "2.0 kJ/mol, 1% of their mean size", "signs": "agree"}, "of_which_zero_point_kJ_mol": 4.8, "entropy_at_298_K_J_mol_K": -205.6, "parting": ["Co–C 2.13 Å, order 0.44; summed over that group's 5 donor atoms, 1.07", "Si–F 1.68 Å, order 0.77"], "forming": ["Co–F 2.00 Å, order 0.27", "Si–C 2.29 Å, order 0.50"], "charge_on_the_first_reactants_atoms_e": 0.16, "spin_on_them": 0.98, "structure_Å": "Co 0.00 0.00 0.00; C 0.15 1.20 -1.75; H 0.89 1.99 -1.87; C -1.13 1.34 -1.12; H -1.53 2.27 -0.70; C -1.80 0.09 -1.14; H -2.78 -0.13 -0.74; C -0.88 -0.86 -1.67; H -1.05 -1.93 -1.79; C 0.31 -0.15 -2.09; H 1.20 -0.61 -2.54; C 0.33 -1.84 1.04; H -0.23 -2.54 0.43; C 1.62 -1.33 0.75; H 2.21 -1.59 -0.13; C 2.11 -0.66 1.93; H 3.18 -0.60 2.15; C 1.10 -0.83 2.94; H 1.17 -0.43 3.95; C 0.01 -1.48 2.40; H -0.93 -1.70 2.90; F 0.49 1.36 1.37; Si 2.12 1.62 1.73; O 1.88 3.28 1.75; Si 1.15 4.36 0.77; H 1.48 4.10 -0.66; H -0.34 4.29 0.90; H 1.60 5.72 1.13; O 2.81 1.56 3.22; Si 3.17 2.83 4.21; H 4.11 3.78 3.57; H 3.83 2.23 5.40; H 1.94 3.54 4.66; O 3.04 1.51 0.40; Si 4.13 0.70 -0.51; H 5.23 1.63 -0.88; H 3.49 0.21 -1.75; H 4.71 -0.45 0.23"}], "lowest_complexes_found": [{"what": "the products' complex", "enthalpy_over_the_free_reactants_at_298_K_kJ_mol": {"ωB97M-V": 130.4, "PW6B95-D3(BJ)": 139.1, "PBE0-D3(BJ)": 131.6, "r²SCAN-D4": 126.1, "range": "13.0 kJ/mol, 10% of their mean size", "signs": "agree"}, "entropy_at_298_K_J_mol_K": -200.2, "parting": ["Co–C 2.13 Å, order 0.48; summed over that group's 5 donor atoms, 1.00", "Si–F 2.61 Å, order 0.07"], "forming": ["Co–F 1.82 Å, order 0.57", "Si–C 1.88 Å, order 0.96"], "charge_on_the_first_reactants_atoms_e": 0.32, "spin_on_them": 0.97}]}, {"whole_spin": "quartet", "tries": 248, "path": "The lowest found. A lower one may exist.", "stages": [{"saddle_between": "the reactants' complex and the products' complex, by descents on the potential, whose saddle is like this one", "imaginary_mode_cm-1": "64i", "enthalpy_over_the_free_reactants_at_298_K_kJ_mol": {"ωB97M-V": 127.8, "PW6B95-D3(BJ)": 140.0, "PBE0-D3(BJ)": 128.4, "r²SCAN-D4": 170.6, "range": "42.8 kJ/mol, 30% of their mean size", "signs": "agree"}, "of_which_zero_point_kJ_mol": 4.8, "entropy_at_298_K_J_mol_K": -198.8, "parting": ["Co–C 2.29 Å, order 0.31; summed over that group's 5 donor atoms, 0.83", "Si–F 1.83 Å, order 0.55"], "forming": ["Co–F 1.99 Å, order 0.30", "Si–C 1.99 Å, order 0.81"], "charge_on_the_first_reactants_atoms_e": 0.34, "spin_on_them": 2.95, "structure_Å": "Co 0.00 0.00 0.00; C 1.54 0.60 -1.48; H 2.46 1.10 -1.18; C 0.31 1.22 -1.81; H 0.10 2.30 -1.78; C -0.63 0.20 -2.15; H -1.67 0.36 -2.44; C 0.04 -1.05 -2.05; H -0.41 -2.03 -2.25; C 1.38 -0.81 -1.64; H 2.14 -1.57 -1.47; C -1.40 -1.33 1.88; H -2.45 -1.59 1.72; C -0.31 -1.90 1.25; H -0.34 -2.71 0.52; C 0.91 -1.29 1.79; H 1.93 -1.56 1.52; C 0.54 -0.37 2.75; H 1.21 0.25 3.34; C -0.93 -0.32 2.85; H -1.31 -0.46 3.87; F -0.69 1.51 1.11; Si -1.81 1.43 2.55; O -3.17 0.80 3.32; Si -4.72 1.33 3.21; H -5.29 1.11 1.85; H -5.51 0.50 4.16; H -4.89 2.75 3.59; O -0.97 2.38 3.59; Si -1.21 3.94 4.03; H -2.56 4.12 4.63; H -1.08 4.85 2.87; H -0.18 4.28 5.04; O -2.77 2.48 1.64; Si -2.64 3.27 0.21; H -3.81 4.18 0.10; H -2.68 2.32 -0.93; H -1.40 4.08 0.11"}]}], "rates": {"whole_spin": "quartet", "°C": [100, 200, 300, 400], "log10_rate_constant_cm3_per_molecule_and_s": {"ωB97M-V": [-34.7, -30.7, -28.1, -26.2], "PW6B95-D3(BJ)": [-36.4, -32.1, -29.2, -27.1], "PBE0-D3(BJ)": [-34.8, -30.8, -28.1, -26.2], "r²SCAN-D4": [-40.7, -35.4, -32.0, -29.5], "range": [6.0, 4.7, 3.9, 3.3]}, "ωB97M-V_log10_chance_per_collision": [-25.0, -21.1, -18.5, -16.7], "ωB97M-V_limited_at_300_°C_by": "a saddle", "ωB97M-V_tunnelling_factor_at_the_highest_saddle": [1.0, 1.0, 1.0, 1.0]}, "doubts": ["Some of these results are doubtful; see the notes after them."], "notes_on_the_results": {"doubts": ["The doublet saddle mixes spins (⟨S²⟩ is 0.86 in ωB97M-V, for 0.75), so one determinant describes it poorly, and nothing was projected out.", "The rate is the quartet path's, which the reactants in their lowest spins can reach only by a change of spin. That crossing wasn't calculated, and can make it far slower.", "The doublet path, which the reactants enter with no crossing, gives a log10 rate constant of -31.0 at 300 °C in ωB97M-V, which is what would remain if they never crossed on the way in."]}, "run_times": ["search over shapes, conformers and spins, with the learned potential OrbMol-v2, 3 runs (12 to 21 atoms): 45 to 168 s each on 4 vCPUs (AMD EPYC, Intel Xeon).", "ωB97X-D3(BJ) relaxations and vibrations, and single points in four functionals, in PySCF, 2 runs (12 to 21 atoms): 1,351 to 5,357 s each on 8 vCPUs (AMD EPYC).", "ωB97X-D3(BJ) relaxations and vibrations, and single points in four functionals, in PySCF, 2 runs (17 to 26 atoms): 857 to 2,479 s each on 16 vCPUs (AMD EPYC).", "search over shapes, conformers and spins, with the learned potential OrbMol-v2 (26 atoms): 172 s on 16 vCPUs (AMD EPYC).", "search for a reaction's path, with the learned potential OrbMol-v2, 4 runs (38 atoms): 4,331 to 4,593 s each on 16 vCPUs (AMD EPYC).", "ωB97X-D3(BJ) saddle search and vibrations, and single points in four functionals, in PySCF, 2 runs (38 atoms): 29,803 to 32,673 s each on 32 vCPUs (AMD EPYC).", "ωB97X-D3(BJ) relaxation of a complex, its vibrations, and single points in four functionals, in PySCF (38 atoms): 24,373 s on 32 vCPUs (AMD EPYC)."]}